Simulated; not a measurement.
{"formula": "Y2Pt4Ga5", "space_group": "Fmmm", "property": "Bader charges", "method": {"name": "r²SCAN, with Bader's analysis of the density", "program": "our DFT code", "known_error": "In our tests on over 100 crystals, our DFT code's and VASP's mean charges of an element differed by 0.01 e in the median, and by about 0.3 e at most, in perchlorates, where our DFT code's match a calculation with all the electrons."}, "notes": ["Sites are numbered by element in the order of the structure's list, and are given only where an element's atoms differ by 0.05 e or more.", "A Bader charge is not an oxidation state: in a salt it's usually smaller, and in an alloy it also counts how the atoms share the space.", "Our own script averages the atoms' charges, and gives any maximum of the density on a bond between two like atoms of a non-metal or metalloid to those atoms.", "Electrons between the atoms, as in an electride, count as an atom's unless the density has a maximum there.", "The values leave out spin–orbit coupling."], "values": {"mean_charges_e": {"Y": 1.81, "Pt": -1.25, "Ga": 0.27}, "charges_of_unlike_sites_e": {"Ga1": 0.2, "Ga2": 0.15, "Ga3": 0.44}, "mean_basin_volumes_Å3": {"Y": 15.8, "Pt": 23.1, "Ga": 15.2}}, "structure": {"cell": {"a": 5.367, "b": 9.152, "c": 16.286}, "sites": [["Y", "8i", 0, 0, 0.3727], ["Pt", "16m", 0, 0.158, 0.1309], ["Ga", "4a", 0, 0, 0], ["Ga", "8e", 0.25, 0.25, 0], ["Ga", "8f", 0.25, 0.25, 0.25]], "relaxed_in": "r²SCAN", "starting_structure": "a guess, made by putting other elements into a known structure and scaling its cell"}, "ground_state": {"method": "r²SCAN", "program": "our DFT code", "energy_above_hull_meV_per_atom": 73, "magnetic_order": "none"}, "run_times": {"this_property": ["Our DFT code, r²SCAN single point with Bader charges (11 atoms, 448 k-points): 47 s on 4 vCPUs (AMD EPYC)."]}}